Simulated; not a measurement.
{"property": "how strain changes a point defect's energies", "host": "3C-SiC", "formula": "SiC", "defect": "P on a site of Si paired with an interstitial H", "symbol": "P_Si–H_i", "method": "Plane-wave PAW DFT, in a supercell of 256 sites with one k-point away from Γ, Gaussian smearing of 0.01 eV and no symmetry, at 0 K and without vibrations, dispersion or spin–orbit coupling. Each charge starts from its own lowest site, structure and spin, which a search of many sites, rebonded shapes and random moves had found in r²SCAN and HSE06, without strain and with an older build. HSE06 relaxed the atoms to 0.005 eV/Å without strain, and to 0.01 at each strain of the series. DD-r²SCAN and r²SCAN each moved the atoms again, without strain. Each method has its own lattice and elastic constants, and its cutoff's middle is 510 eV in HSE06, 570 eV in DD-r²SCAN and 570 eV in r²SCAN. DD-r²SCAN is a dielectric-dependent global hybrid on r²SCAN, whose 15.3% of exact exchange is the inverse of r²SCAN's optical permittivity. G₀W₀ gives only the slope of the host's gap, on r²SCAN's orbitals and lattice and among 6×6×6 k-points. Each relaxed cell was searched for lower electronic states. A strained one starts from the unstrained structure and magnetic order, so another form may come lower under strain. Dipoles come from the stress less the perfect supercell's, averaged over the defect's own symmetry. Charged formation energies have Kumagai and Oba's correction, with r²SCAN's static permittivity and its slope in the strain. Their dipoles take the band edge's own slope, in place of the program's estimated offset.", "known_error": "Against measurements, and as a share of their mean size, HSE06 missed the volumes of 12 dopants in Si, Ge, GaAs and diamond by 20% on average, the pressure shifts of 16 levels in Si, Ge, GaAs and InP by 19%, and the traceless dipoles of 6 defects in Si and diamond by 26%, with every clear sign right. Most of those levels' shifts are largely the band's own. No other host was checked, and so no oxide or nitride.", "definitions": "Strain and stress are positive in tension. The conventional cell's a lies along x and its b in the plane of x and y, and tensors are listed as xx, yy, zz, yz, xz and xy. The elastic dipole is minus the formation energy's slope in the strain, with the atoms' chemical potentials fixed. The relaxation volume is that energy's slope in the pressure, where 1 Å³ is 6.24 meV/GPa. It's the crystal's change of volume at a fixed number of sites. An atom's listed neighbours are only its nearest, and may leave out bonds that are over about a tenth longer. A charged defect's values depend on where its electrons go, and have the Fermi level tied to the valence band's top unless they name the conduction band. Where a strain splits either edge, dipoles and slopes take its mean, while the series takes the highest valence state and the lowest conduction one. Under biaxial strain the crystal is a film on the named plane with a free face, and under uniaxial stress a bar along the named direction with free sides, both by linear elasticity. Slopes are for the printed orientation under each equivalent plane or direction. The series takes at each sign the one that lowers the energy most, as if the defect could turn. Each charge is oriented and turned by itself, so the difference of two charges' printed slopes needn't be a level's.", "notes": ["At the charge +2: In the search this pair lay above its separated parts at every Fermi level, so it isn't bound, and would last only while they can't move."], "host_crystal": {"space_group": "F-43m", "a_b_c_Å": {"HSE06": [4.349, 4.349, 4.349], "DD-r²SCAN": [4.344, 4.344, 4.344], "r²SCAN": [4.357, 4.357, 4.357]}, "volume_per_atom_Å3": {"HSE06": 10.28, "DD-r²SCAN": 10.25, "r²SCAN": 10.34}, "bulk_modulus_GPa": {"HSE06": 232, "DD-r²SCAN": 235, "r²SCAN": 226}, "elastic_constants_in_HSE06_GPa": {"C11": 416, "C12": 140, "C44": 259}, "band_gap_eV": {"HSE06": 2.22, "DD-r²SCAN": 2.6, "r²SCAN": 1.72}, "gap_under_pressure_meV_per_GPa": {"HSE06": -2.6, "DD-r²SCAN": -1.9, "r²SCAN": -2.8, "G₀W₀": -0.7}, "dipole_to_add_per_unit_charge_for_the_conduction_band_in_HSE06_eV": [-0.6, -0.6, -0.6, 0.0, 0.0, 0.0]}, "states": [{"charge": 2, "net_spin_μB": 0, "structure_in_HSE06": {"point_group_within_0.04_Å": "m", "in_words": "One P has 4 C at 1.81 to 1.82 Å, and lies on a site of Si, which in the perfect crystal has 4 neighbours at a mean 1.88 Å. One H lies between the sites, with 1 C at 1.11 Å.", "nearest_atoms_Å": ["P 0.17 0.17 1.43", "H -0.17 -0.17 -1.43", "C -0.92 -0.92 -1.76", "C -0.88 -0.88 2.48", "C 1.22 1.22 2.47", "C -0.89 1.21 0.37", "C 1.21 -0.89 0.37"]}, "Bader_charges_and_volumes_in_HSE06": "P +2.52 e and 6.4 Å³; H +0.06 e and 2.5 Å³; the perfect host's C -2.86 e and 16.3 Å³; the perfect host's Si +2.86 e and 4.3 Å³", "elastic_dipole_eV": {"HSE06": [-1.0, -1.0, 0.7, -2.2, -2.2, -1.6], "DD-r²SCAN": [-0.9, -0.9, 1.1, -2.3, -2.3, -1.5], "r²SCAN": [-0.3, -0.3, 1.7, -2.4, -2.4, -1.4]}, "relaxation_volume_Å3": {"HSE06": -0.3, "DD-r²SCAN": -0.1, "r²SCAN": 0.3}, "relaxation_volume_with_the_Fermi_level_at_the_conduction_band_Å3": {"HSE06": -1.1, "DD-r²SCAN": -0.7, "r²SCAN": -0.6}, "slopes_of_the_formation_energy": {"meV_per_%_of_biaxial_strain": {"(0 0 1)": {"HSE06": 26, "DD-r²SCAN": 24, "r²SCAN": 16}, "(0 1 0), (1 0 0)": {"HSE06": -4, "DD-r²SCAN": -8, "r²SCAN": -16}}, "meV_per_%_of_strain_under_uniaxial_stress": {"[1 1 0]": {"HSE06": 29, "DD-r²SCAN": 27, "r²SCAN": 22}, "[1 -1 0]": {"HSE06": -2, "DD-r²SCAN": -1, "r²SCAN": -5}, "[1 0 -1], [0 1 -1]": {"HSE06": -23, "DD-r²SCAN": -26, "r²SCAN": -30}, "[0 1 1], [1 0 1]": {"HSE06": 19, "DD-r²SCAN": 18, "r²SCAN": 14}}}}, {"charge": 0, "net_spin_μB": 0, "structure_in_HSE06": {"point_group_within_0.04_Å": "3m", "in_words": "One P has 1 H at 1.75 Å and 4 C at 1.83 to 1.89 Å, and lies on a site of Si, which in the perfect crystal has 4 neighbours at a mean 1.88 Å. One H lies between the sites, with 1 P at 1.75 Å and 3 Si at 1.83 Å.", "nearest_atoms_Å": ["P 0.51 0.51 0.51", "H -0.51 -0.51 -0.51", "C -0.49 -0.49 1.67", "Si 0.52 -1.58 -1.58", "C 1.67 -0.49 -0.49", "Si -1.58 0.52 -1.58", "C -0.49 1.67 -0.49", "Si -1.58 -1.58 0.52", "C 1.59 1.59 1.59"]}, "Bader_charges_and_volumes_in_HSE06": "P +2.36 e and 6.6 Å³; H -0.63 e and 4.0 Å³", "elastic_dipole_eV": {"HSE06": [-0.6, -0.6, -0.6, 0.0, 0.0, 0.0], "DD-r²SCAN": [-0.5, -0.5, -0.5, 0.0, 0.0, 0.0], "r²SCAN": [-0.3, -0.3, -0.3, 0.0, 0.0, 0.0]}, "relaxation_volume_Å3": {"HSE06": -0.4, "DD-r²SCAN": -0.3, "r²SCAN": -0.2}, "slopes_of_the_formation_energy": {"meV_per_%_of_biaxial_strain": {"(0 0 1), (0 1 0), (1 0 0)": {"HSE06": 7, "DD-r²SCAN": 7, "r²SCAN": 4}}, "meV_per_%_of_strain_under_uniaxial_stress": {"[1 1 0], [1 -1 0], [1 0 -1], [0 1 1], [0 1 -1], [1 0 1]": {"HSE06": 4, "DD-r²SCAN": 3, "r²SCAN": 2}}}}], "levels": [{"transition": "(+2/0)", "above_the_valence_band_eV": {"HSE06": 1.35, "DD-r²SCAN": 1.47, "r²SCAN": 0.92}, "growth_of_its_distance_from_the_valence_band_meV_per_GPa": {"HSE06": 0, "DD-r²SCAN": -1, "r²SCAN": -2}, "growth_of_its_distance_from_the_conduction_band_meV_per_GPa": {"HSE06": -2, "DD-r²SCAN": -1, "r²SCAN": -1}}], "agreement_of_the_methods": "Each of the defect's volumes and slopes has 3 methods. Of the 6 that aren't close to zero, they agree on every sign, and their range is a median 32% of the largest size.", "series_in_HSE06": {"hydrostatic_pressure": {"volume_change_%": [-1.5, 0.0, 1.5], "pressure_GPa": [3.59, 0.0, -3.37], "band_gap_eV": [2.214, 2.224, 2.232], "charge_+2": {"change_in_formation_energy_meV": [-7, 0, 3], "the_same_at_the_conduction_band_meV": [-26, 0, 20], "mean_distance_from_P_to_its_4_nearest_C_Å": [1.808, 1.817, 1.826], "mean_distance_from_H_to_its_1_nearest_C_Å": [1.112, 1.113, 1.113]}, "charge_0": {"change_in_formation_energy_meV": [-8, 0, 8], "mean_distance_from_P_to_its_1_nearest_H_Å": [1.747, 1.754, 1.762], "mean_distance_from_H_to_its_1_nearest_P_Å": [1.747, 1.754, 1.762]}, "(+2/0)_above_the_valence_band_eV": [1.345, 1.345, 1.348]}, "biaxial_strain_on_(0 0 1)_unless_another_is_named": {"strain_%": [-2.0, -1.0, 0.0, 1.0, 2.0], "stress_GPa": [-9.89, -4.78, 0.0, 4.47, 8.65], "volume_change_per_unit_strain": 1.33, "band_gap_eV": [2.02, 2.123, 2.224, 2.052, 1.89], "rise_of_the_valence_top_beyond_its_mean_slope_meV": [89, 42, 0, 77, 153], "what_spin–orbit_coupling_would_add_to_that_rise_meV": [0, 0, 0, -4, -4], "charge_+2": {"plane": ["(0 0 1)", "(0 0 1)", null, "(0 1 0)", "(0 1 0)"], "change_in_formation_energy_meV": [121, 57, 0, 143, 269], "the_same_at_the_conduction_band_meV": [-287, -144, 0, -200, -398], "mean_distance_from_P_to_its_4_nearest_C_Å": [1.801, 1.809, 1.817, 1.825, 1.833], "mean_distance_from_H_to_its_1_nearest_C_Å": [1.112, 1.112, 1.113, 1.113, 1.112]}, "charge_0": {"change_in_formation_energy_meV": [-6, -5, 0, 9, 23], "mean_distance_from_P_to_its_1_nearest_H_Å": [1.743, 1.749, 1.754, 1.759, 1.763], "mean_distance_from_H_to_its_1_nearest_P_Å": [1.743, 1.749, 1.754, 1.759, 1.763]}, "(+2/0)_above_the_valence_band_eV": [1.282, 1.314, 1.345, 1.279, 1.222]}, "uniaxial_stress_along_[1 1 0]_unless_another_is_named": {"strain_%": [-1.0, 0.0, 1.0], "stress_GPa": [-5.02, 0.0, 4.76], "volume_change_per_unit_strain": 0.7, "band_gap_eV": [2.122, 2.224, 2.128], "rise_of_the_valence_top_beyond_its_mean_slope_meV": [70, 0, 40], "what_spin–orbit_coupling_would_add_to_that_rise_meV": [-5, 0, -4], "charge_+2": {"direction": ["[1 1 0]", null, "[1 0 -1]"], "change_in_formation_energy_meV": [109, 0, 53], "the_same_at_the_conduction_band_meV": [-94, 0, -138], "mean_distance_from_P_to_its_4_nearest_C_Å": [1.813, 1.817, 1.821], "mean_distance_from_H_to_its_1_nearest_C_Å": [1.112, 1.113, 1.112]}, "charge_0": {"change_in_formation_energy_meV": [-5, 0, 2], "mean_distance_from_P_to_its_1_nearest_H_Å": [1.729, 1.754, 1.772], "mean_distance_from_H_to_its_1_nearest_P_Å": [1.729, 1.754, 1.772]}, "(+2/0)_above_the_valence_band_eV": [1.288, 1.345, 1.32]}}, "run_times": ["HSE06 relaxation and search for lower states of the perfect supercell, in the DFT code (256 atoms): 37 s on one H200.", "HSE06 relaxation and search for lower states, in the DFT code, 2 runs (257 atoms): 1,503 to 2,800 s each on 16 vCPUs (Intel Xeon, Intel Xeon 6975P-C).", "HSE06 relaxations and searches for lower states under strain of the perfect supercell, in the DFT code, 3 runs (256 atoms): 50 to 97 s each on one H200.", "HSE06 relaxations and searches for lower states under strain of the perfect supercell, in the DFT code, 2 runs (256 atoms): 57 to 106 s each on one H100.", "HSE06 relaxations and searches for lower states under strain, in the DFT code, 2 runs (257 atoms): 7,740 to 12,669 s each on 16 vCPUs (AMD EPYC, Intel Xeon).", "DD-r²SCAN relaxation and search for lower states of the perfect supercell, in the DFT code (256 atoms): 44 s on one H200.", "DD-r²SCAN relaxation and search for lower states, in the DFT code, 2 runs (257 atoms): 1,102 to 1,496 s each on 16 vCPUs (AMD EPYC).", "r²SCAN relaxation and search for lower states of the perfect supercell, in the DFT code (256 atoms): 160 s on 8 vCPUs (AMD EPYC).", "r²SCAN relaxation and search for lower states, in the DFT code, 2 runs (257 atoms): 154 to 163 s each on 8 vCPUs (AMD EPYC)."]}